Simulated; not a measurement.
{"series": "Adsorption of NHx on bare amorphous Al₂O₃", "what_changes": "the number of H", "about": "These values are gathered from the members' own records, and the series may have further members that aren't given here. A pair of members is compared in the methods that have both. The methods disagree on it if two put it in opposite orders, each by more than any stated margin, and it's otherwise too close to tell if one is within that margin. Signs are counted likewise. A percentage is null where the mean size is within the margin. Agreement between methods doesn't show that they're right.", "quantities": [{"quantity": "adsorption energy, in eV", "methods_and_checks": ["Plane-wave PAW DFT, with one adsorbate in a periodic slab's cell. A learned potential proposed the poses, r²SCAN+rVV10 relaxed the best, and the other functionals took its lowest structure, which they relaxed again on metals and left as it was elsewhere, so another form may be lower in them. Each value is for the lowest structure found in which the adsorbate stays whole, counted from the clean slab and the free adsorbate, and is negative for binding. A member that reacted in every start, or in effect in its lowest structure, is missing. Reactions weren't searched for and no barrier was calculated, so a member with no remark on a lower product may be only metastable too. Members can also differ in their cell, as each one's coverage shows, and unlike surfaces in their slab's thickness and in how fully they're ended."], "members": [{"member": "N", "note": "0.9 per nm²; N bonded to the surface's Al at 1.85 Å; its class is unchecked against measurements", "r²SCAN+rVV10": -1.22, "rev-vdW-DF2": -1.5, "RPBE-D3": -1.38, "HSE06-D3": -1.26, "ωB97M-V": -1.1}, {"member": "NH2", "note": "0.9 per nm²; N bonded to the surface's Al at 1.89 Å; its class is unchecked against measurements. ", "r²SCAN+rVV10": -1.72, "rev-vdW-DF2": -1.8, "RPBE-D3": -1.65, "HSE06-D3": -1.57, "ωB97M-V": -1.41}, {"member": "NH3", "note": "0.9 per nm²; N bonded to the surface's Al at 2.00 Å; its class is unchecked against measurements. ", "r²SCAN+rVV10": -1.61, "rev-vdW-DF2": -1.49, "RPBE-D3": -1.41, "HSE06-D3": -1.56, "ωB97M-V": -1.55}], "agreement": {"margin": 0.05, "all methods": {"on_each_member's_sign": {"agree": 3, "disagree": 0}, "on_each_pair's_order": {"agree": 1, "disagree": 1, "too_close_to_tell": 1}}, "rev-vdW-DF2 against r²SCAN+rVV10": {"on_each_member's_sign": {"agree": 3, "disagree": 0}, "on_each_pair's_order": {"agree": 2, "disagree": 0, "too_close_to_tell": 1}, "mean_difference": -0.08, "mean_absolute_difference_as_percent_of_the_mean_size": 10.5, "mean_absolute_difference_in_changes_between_members_as_percent_of_their_mean_size": 80.0}, "RPBE-D3 against r²SCAN+rVV10": {"on_each_member's_sign": {"agree": 3, "disagree": 0}, "on_each_pair's_order": {"agree": 2, "disagree": 0, "too_close_to_tell": 1}, "mean_difference": 0.0367, "mean_absolute_difference_as_percent_of_the_mean_size": 9.5, "mean_absolute_difference_in_changes_between_members_as_percent_of_their_mean_size": 72.0}, "HSE06-D3 against r²SCAN+rVV10": {"on_each_member's_sign": {"agree": 3, "disagree": 0}, "on_each_pair's_order": {"agree": 2, "disagree": 0, "too_close_to_tell": 1}, "mean_difference": 0.0533, "mean_absolute_difference_as_percent_of_the_mean_size": 5.3, "mean_absolute_difference_in_changes_between_members_as_percent_of_their_mean_size": 38.0}, "ωB97M-V against r²SCAN+rVV10": {"on_each_member's_sign": {"agree": 3, "disagree": 0}, "on_each_pair's_order": {"agree": 2, "disagree": 1}, "mean_difference": 0.163, "mean_absolute_difference_as_percent_of_the_mean_size": 10.8, "mean_absolute_difference_in_changes_between_members_as_percent_of_their_mean_size": 50.0}}}]}